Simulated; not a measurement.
{"formula": "RaSi6ON8", "space_group": "Imm2", "property": "effective masses", "method": {"name": "r²SCAN without spin–orbit coupling or phonons, as the bare bands' conductivity masses, averaged over each edge's carriers at 300 K", "program": "The DFT code and BoltzTraP2 26.3.1", "known_error": "In our tests against HSE06 with spin–orbit coupling, r²SCAN's mean masses were 8% off for the electrons of 12 semiconductors and 13% off for the holes of nine, which were mostly too light."}, "notes": ["A carrier's mass is the harmonic mean over directions.", "The distance to the next band is the least at one k-point, among the states within 0.1 eV of the edge.", "Coordinates of k are in the reciprocal axes of the conventional cell.", "The remaining notes are on the crystal's structure and ground state.", "Nearly all the compounds of Ra from which the hull is built are copies of like elements' compounds, so a missing competing phase is likelier than usual.", "The gap in r²SCAN is typically 20 to 30% too narrow, by our tests."], "structure": {"cell": {"a": 8.13, "b": 9.745, "c": 4.854}, "sites": [["Ra", "2a", 0, 0, 0], ["Si", "4d", 0, 0.3391, 0.4752], ["Si", "8e", 0.1955, 0.3406, 0.9791], ["O", "2b", 0, 0.5, 0.3944], ["N", "4c", 0.2305, 0, 0.4522], ["N", "4d", 0, 0.3122, 0.8241], ["N", "8e", 0.1747, 0.2774, 0.3175]], "relaxed_in": "r²SCAN", "starting_structure": "a guess, made by putting other elements into another crystal's structure, with its cell estimated from like compounds, by learned potentials and a fit to DFT's volumes"}, "values": {"electron_mass_mₑ": 0.96, "electron_masses_by_direction_mₑ": {"along a": 0.86, "along c": 0.88, "along b": 1.2}, "electron_density_of_states_mass_mₑ": 1.3, "effective_density_of_conduction_states_at_300_K_per_cm3": 3.6e+19, "conduction_bottom_at": "Γ", "distance_to_the_next_conduction_band_eV": 0.43, "hole_mass_mₑ": 2.5, "hole_masses_by_direction_mₑ": {"along b": 1.3, "along a": 3.4, "along c": 6.8}, "hole_density_of_states_mass_mₑ": 2.8, "effective_density_of_valence_states_at_300_K_per_cm3": 1.1e+20, "valence_top_at": "zone-boundary point k = (0, 1, 0)", "distance_to_the_next_valence_band_eV": 0.32}, "ground_state": {"method": "r²SCAN", "program": "dft", "energy_above_hull_meV_per_atom": 0, "magnetic_order": "none"}, "run_times": {"this_property": ["r²SCAN single point with band energies, 2 runs (16 atoms, 45 k-points): 31 s (bands at 29 k-points) and 45 s (bands at 54 k-points) on 4 vCPUs (Intel Xeon).", "r²SCAN single point with band energies, 4 runs (16 atoms, 45 k-points): from 16 s (bands at 290 k-points) to 35 s (bands at 320 k-points) on 16 vCPUs, summing to 1.8 min.", "BoltzTraP2, band interpolation and Boltzmann transport (16 atoms, 4 bands, 586 irreducible k-points): 19 s on 4 vCPUs (AMD EPYC).", "Together these used 36 vCPU-minutes."]}}